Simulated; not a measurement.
{"title": "P dissolved in Ti, between its sites and at its vacancies", "series": ["Light impurities in Ti, at vacancies", "Light impurities in Ti, between the sites", "P in elemental metals, at vacancies", "P in elemental metals, between the sites"], "method": "Plane-wave PAW DFT in VASP 6.6.1, in a neutral periodic cell of the ideal crystal, of fixed size, with no spin–orbit coupling. The supercells have no spin, though PBEsol tested the guest's main structures for a moment. The learned potentials PET-OMat-S 1.0 and PET-MAD-S 1.6 proposed structures and shaped the optimiser's steps, and give none of the values. r²SCAN relaxed them with quicker settings: a coarse 2×2×2 k-mesh, a smearing of 0.2 eV, a cutoff of 400 eV, and softer PAW datasets, some with fewer semicore shells. Those also gave the guest's force constants, by central differences with the host held still. Its final energies are single points at 500 eV, with the recommended or harder datasets, on a 5×5×4 mesh in the coarse mesh's density (Harris's energy), extrapolated from a smearing of 0.1 eV to none. For those each structure was given any symmetry that it had within 0.1 Å, and stretched to those datasets' lattice, which was relaxed at 800 eV. r²SCAN+rVV10, PBEsol and RPBE gave single points at those structures on the coarse mesh, stretched to each one's own lattice (for r²SCAN+rVV10 only to first order, by the pressure), and take r²SCAN's correction for the mesh and its force constants. Each relaxed its own gases and elements.", "search": "Each potential relaxed the guest from starts all over the crystal and within 2.8 Å of each vacancy, and shook the lowest forms. r²SCAN screened the unlike low ones by single points, and relaxed the likeliest. A lower form can be missed, and the guest meets no other defect or guest. Twenty random cases were searched again, harder and from another seed but with the same potentials. They gave no lower interstitial, and one trap that was 0.04 eV lower. ", "definitions": "A solution energy is that of putting one guest atom in the crystal, in the lowest form found, and is positive where that costs energy. It's static unless it has the zero-point energies, of the guest and the gas alone. At a vacancy the guest may take the empty site or lie beside it, and the removed atom joins the host. A binding energy is that gained when an interstitial guest meets a vacancy that is already there. A solubility is the guests per host atom in equilibrium with 1 bar of each named gas, for an ideal gas and guests that don't meet. Above about −2 it only says how far the guest's activity must fall for the solution to be dilute, and any compound that the guest forms with the host would cap it. Values at a temperature count the guest's own harmonic vibrations and its equivalent places, but not the host's vibrations, expansion, melting or changes of phase, which can be worth a decade or two. A relaxation volume is the defect's swelling of the crystal at a fixed shape: the rise in the cell's pressure times its volume, over the bulk modulus for an even scaling of the perfect crystal. A free crystal's can differ much where the crystal is anisotropic or its atoms shift under pressure, and a small one even in sign. The strain energy is roughly what the even swelling would release, and hasn't been taken off.", "known_errors": "We found no sound measurement for this sort of guest and host, so these values are unchecked. In tests, a still finer mesh moved solution and binding energies by up to 0.07 eV (6%) in eight cases, harder datasets at 600 eV by up to 0.04 eV (1%) in six, and a self-consistent density moved five solution energies by up to 0.03 eV (1%). Seventeen metals' vacancies were within 3% of a second program's. The fine mesh's own correction can be 0.6 eV (20 to 60%), so the other methods, which borrow it, aren't wholly independent. The cell's size wasn't tested. Relaxation volumes come from the coarse mesh, and were up to 12% off for five interstitials, and probably about 20% for copper's vacancy, though one doubtful test gave 50%.", "host": {"name": "Ti", "structure": "hexagonal close-packed", "space_group": "P6_3/mmc (194)", "r²SCAN lattice constants, Å": [2.939, 2.939, 4.644], "r²SCAN bulk modulus, under a uniform stretch with no relaxation, GPa": 117, "supercell": "96 sites, about 12 Å or more from their images"}, "forms": {"as an interstitial": {"solution energy, eV": {"from P₂ gas": {"static": {"r²SCAN": -2.12, "r²SCAN+rVV10": -2.26, "PBEsol": -2.12, "RPBE": -1.63}, "with zero-point energies": {"r²SCAN": -2.07, "r²SCAN+rVV10": -2.21, "PBEsol": -2.07, "RPBE": -1.58}}, "from PH₃, leaving H₂": {"static": {"r²SCAN": -1.14, "r²SCAN+rVV10": -1.28, "PBEsol": -1.05, "RPBE": -0.82}, "with zero-point energies": {"r²SCAN": -1.31, "r²SCAN+rVV10": -1.45, "PBEsol": -1.21, "RPBE": -0.98}}}, "agreement": "r²SCAN, r²SCAN+rVV10, PBEsol and RPBE put the static solution energy from P₂ gas from -2.26 to -1.63 eV, a spread of 30% of r²SCAN's value.", "log₁₀ of the solubility in this form": {"under P₂": {"100 °C": {"r²SCAN": 23.2, "r²SCAN+rVV10": 25.1, "PBEsol": 23.2, "RPBE": 16.5}, "400 °C": {"r²SCAN": 10.7, "r²SCAN+rVV10": 11.7, "PBEsol": 10.7, "RPBE": 7.0}, "800 °C": {"r²SCAN": 4.9, "r²SCAN+rVV10": 5.6, "PBEsol": 4.9, "RPBE": 2.6}}, "under PH₃ and H₂": {"100 °C": {"r²SCAN": 16.9, "r²SCAN+rVV10": 18.8, "PBEsol": 15.5, "RPBE": 12.3}, "400 °C": {"r²SCAN": 9.6, "r²SCAN+rVV10": 10.6, "PBEsol": 8.8, "RPBE": 7.1}, "800 °C": {"r²SCAN": 6.4, "r²SCAN+rVV10": 7.0, "PBEsol": 5.9, "RPBE": 4.8}}}, "r²SCAN's lowest form": {"form": "The guest lies 2.05 Å from the nearest site, which is one of Ti.", "guest's nearest atoms' distances, Å": {"Ti": [2.32, 2.32, 2.32, 2.32, 2.32, 2.32]}, "guest's Bader charge, e": -2.02, "guest's Bader volume, Å³": 20.7, "quanta of the guest's vibrations, meV": [47, 47, 52], "relaxation volume, Å³": 21.1, "strain energy of the fixed cell, eV": 0.1, "atoms around the guest (x y z from it, Å)": "Ti 0.00 1.85 -1.40; Ti -1.60 -0.93 -1.40; Ti 1.60 -0.93 -1.40; Ti -1.60 0.93 1.40; Ti 1.60 0.93 1.40; Ti 0.00 -1.85 1.40; Ti -2.93 1.69 -1.16; Ti 2.93 1.69 -1.16"}}, "at a vacancy": {"lone vacancy's formation energy, eV": {"r²SCAN": 2.33, "r²SCAN+rVV10": 2.42, "PBEsol": 2.19, "RPBE": 2.05}, "solution energy, with the making of the vacancy, eV": {"from P₂ gas": {"static": {"r²SCAN": -2.77, "r²SCAN+rVV10": -2.99, "PBEsol": -3.14, "RPBE": -2.22}, "with zero-point energies": {"r²SCAN": -2.75, "r²SCAN+rVV10": -2.98, "PBEsol": -3.13, "RPBE": -2.21}}, "from PH₃, leaving H₂": {"static": {"r²SCAN": -1.79, "r²SCAN+rVV10": -2.01, "PBEsol": -2.07, "RPBE": -1.42}, "with zero-point energies": {"r²SCAN": -1.99, "r²SCAN+rVV10": -2.22, "PBEsol": -2.27, "RPBE": -1.61}}}, "binding energy, eV": {"static": {"r²SCAN": 2.98, "r²SCAN+rVV10": 3.15, "PBEsol": 3.22, "RPBE": 2.65}, "with zero-point energies": {"r²SCAN": 3.01, "r²SCAN+rVV10": 3.18, "PBEsol": 3.25, "RPBE": 2.68}}, "agreement": "r²SCAN, r²SCAN+rVV10, PBEsol and RPBE put the static binding energy from 2.65 to 3.22 eV, a spread of 19% of r²SCAN's value.", "log₁₀ of the vacancies per host atom that would trap half of the guests": {"100 °C": {"r²SCAN": -41.1, "r²SCAN+rVV10": -43.4, "PBEsol": -44.4, "RPBE": -36.6}, "400 °C": {"r²SCAN": -23.1, "r²SCAN+rVV10": -24.4, "PBEsol": -24.9, "RPBE": -20.6}, "800 °C": {"r²SCAN": -14.8, "r²SCAN+rVV10": -15.6, "PBEsol": -15.9, "RPBE": -13.2}}, "log₁₀ of the solubility in this form, with vacancies in equilibrium": {"under P₂": {"100 °C": {"r²SCAN": 32.9, "r²SCAN+rVV10": 35.9, "PBEsol": 37.9, "RPBE": 25.5}, "400 °C": {"r²SCAN": 16.4, "r²SCAN+rVV10": 18.0, "PBEsol": 19.2, "RPBE": 12.2}, "800 °C": {"r²SCAN": 8.8, "r²SCAN+rVV10": 9.8, "PBEsol": 10.5, "RPBE": 6.2}}, "under PH₃ and H₂": {"100 °C": {"r²SCAN": 26.5, "r²SCAN+rVV10": 29.5, "PBEsol": 30.2, "RPBE": 21.3}, "400 °C": {"r²SCAN": 15.3, "r²SCAN+rVV10": 16.9, "PBEsol": 17.3, "RPBE": 12.4}, "800 °C": {"r²SCAN": 10.2, "r²SCAN+rVV10": 11.2, "PBEsol": 11.5, "RPBE": 8.4}}}, "in r²SCAN": {"form": "The guest is on a site of Ti, 0.0 Å from its centre.", "guest's nearest atoms' distances, Å": {"Ti": [2.78, 2.78, 2.78, 2.78, 2.78, 2.78, 2.86, 2.86, 2.86, 2.86, 2.86, 2.86]}, "guest's Bader charge, e": -1.97, "guest's Bader volume, Å³": 23.4, "quanta of the guest's vibrations, meV": [25, 25, 29], "relaxation volume, Å³": -8.1, "strain energy of the fixed cell, eV": 0.01, "atoms around the guest (x y z from it, Å)": "Ti 1.40 -0.81 2.26; Ti -1.40 -0.81 2.26; Ti 0.00 1.62 2.26; Ti 1.40 -0.81 -2.26; Ti -1.40 -0.81 -2.26; Ti 0.00 1.62 -2.26; Ti 2.85 0.03 0.00; Ti -2.85 0.03 0.00; Ti -1.46 2.46 0.00; Ti 1.46 2.46 0.00; Ti 1.40 -2.49 0.00; Ti -1.40 -2.49 0.00"}}}, "run_times": ["a perfect crystal, relaxed in r²SCAN in VASP, 3 runs (2 atoms): 49 to 251 s each on 32 vCPUs (AMD EPYC, Intel Xeon).", "a perfect crystal, relaxed in PBEsol in VASP, 2 runs (2 atoms): 106 to 151 s each on 32 vCPUs (AMD EPYC).", "a perfect crystal, relaxed in RPBE in VASP, 2 runs (2 atoms): 98 to 138 s each on 32 vCPUs (AMD EPYC, Intel Xeon).", "a perfect crystal, relaxed in r²SCAN+rVV10 in VASP, 2 runs (2 atoms): 206 to 262 s each on 32 vCPUs (AMD EPYC).", "a reference gas, relaxed in r²SCAN in VASP, with its vibrations, 3 runs (2 to 4 atoms): 186 to 377 s each on 16 vCPUs (AMD EPYC).", "a reference gas, relaxed in PBEsol in VASP, with its vibrations, 3 runs (2 to 4 atoms): 65 to 195 s each on 16 vCPUs (AMD EPYC, Intel Xeon).", "a reference gas, relaxed in RPBE in VASP, with its vibrations, 3 runs (2 to 4 atoms): 90 to 153 s each on 16 vCPUs (AMD EPYC).", "a reference gas, relaxed in r²SCAN+rVV10 in VASP, with its vibrations, 3 runs (2 to 4 atoms): 446 to 859 s each on 16 vCPUs (AMD EPYC).", "single points in r²SCAN and r²SCAN+rVV10 in VASP, with Bader charges by critic2, and r²SCAN's levels on the fine mesh, 8 runs (95 to 97 atoms): 3,574 to 9,937 s each on 32 vCPUs (AMD EPYC, Intel Xeon).", "a PBEsol single point in VASP, on the coarse mesh, 8 runs (95 to 97 atoms): 978 to 1,298 s each on 16 vCPUs (AMD EPYC, Intel Xeon).", "a RPBE single point in VASP, on the coarse mesh, 8 runs (95 to 97 atoms): 784 to 1,492 s each on 16 vCPUs (AMD EPYC, Intel Xeon).", "a search for forms and paths with the learned potential PET-OMat-S 1.0, which only proposes structures (97 atoms): 546 s on 8 vCPUs (AMD EPYC).", "a search for forms and paths with the learned potential PET-MAD-S 1.6, which only proposes structures (97 atoms): 796 s on 8 vCPUs (AMD EPYC).", "the choice of the next runs, with any further paths from the learned potential PET-OMat-S 1.0, 5 runs: 2 to 4 s each on 4 vCPUs (AMD EPYC).", "a r²SCAN single point in VASP, to screen a proposed structure, 26 runs (95 to 97 atoms): 784 to 1,963 s each on 16 vCPUs (AMD EPYC, Intel Xeon).", "a r²SCAN relaxation in VASP, with the guest's force constants, 3 runs (96 to 97 atoms): 2,627 to 5,704 s each on 32 vCPUs (AMD EPYC, Intel Xeon).", "a r²SCAN search for a saddle in VASP, with the guest's force constants and a descent to its ends, 4 runs (97 atoms): 4,355 to 12,896 s each on 32 vCPUs (AMD EPYC, Intel Xeon).", "PBEsol single points in VASP, with and without spin, 3 runs (96 to 97 atoms): 2,064 to 2,157 s each on 16 vCPUs (AMD EPYC, Intel Xeon).", "a search for single sites' forms with the learned potential PET-MAD-S 1.6, which only proposes structures (95 atoms): 170 s on 4 vCPUs (AMD EPYC).", "a search for single sites' forms with the learned potential PET-OMat-S 1.0, which only proposes structures (95 atoms): 131 s on 4 vCPUs (AMD EPYC).", "a r²SCAN relaxation in VASP (95 atoms): 1,692 s on 32 vCPUs (AMD EPYC).", "a search for the guest's forms at a vacancy with the learned potential PET-OMat-S 1.0, which only proposes structures (96 atoms): 88 s on 8 vCPUs (AMD EPYC).", "a search for the guest's forms at a vacancy with the learned potential PET-MAD-S 1.6, which only proposes structures (96 atoms): 136 s on 8 vCPUs (AMD EPYC)."]}